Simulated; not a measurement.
{"formula": "Bi10O12(SeO4)3", "space_group": "C2", "property": "effective masses", "method": {"name": "r²SCAN without spin–orbit coupling or phonons, as the bare bands' conductivity masses, averaged over each edge's carriers at 300 K", "program": "The DFT code and BoltzTraP2 26.3.1"}, "notes": ["A carrier's mass is the harmonic mean over directions.", "The distance to the next band is the least at one k-point, among the states within 0.1 eV of the edge.", "Spin–orbit coupling on its heavy atoms can change the masses markedly.", "Coordinates of k are in the reciprocal axes of the conventional cell.", "The remaining notes are on the crystal's structure and ground state.", "With spin–orbit coupling a gap in r²SCAN is usually too narrow, so it needn't be nearer the real one than the gap without."], "caution": "Some of these results are doubtful; see the notes after them.", "structure": {"cell": {"a": 23.791, "b": 5.706, "c": 8.502, "beta": 97}, "sites": [["Bi", "4c", 0.0347, 0, 0.3156], ["Bi", "4c", 0.077, 0.4985, 0.5877], ["Bi", "4c", 0.1463, 0.4959, 0.2398], ["Bi", "4c", 0.1933, 0.9236, 0.5443], ["Bi", "4c", 0.2412, 0.4961, 0.8152], ["Se", "2a", 0, 0.4875, 0], ["Se", "4c", 0.1304, 0.9728, 0.9177], ["O", "2b", 0, 0.2064, 0.5], ["O", "2b", 0, 0.7231, 0.5], ["O", "4c", 0.0201, 0.3278, 0.8553], ["O", "4c", 0.0526, 0.6543, 0.079], ["O", "4c", 0.0798, 0.9031, 0.7759], ["O", "4c", 0.1007, 0.274, 0.3942], ["O", "4c", 0.1077, 0.7578, 0.4154], ["O", "4c", 0.1127, 0.0972, 0.0794], ["O", "4c", 0.1686, 0.7366, 0.9735], ["O", "4c", 0.1739, 0.1518, 0.8371], ["O", "4c", 0.1771, 0.5726, 0.6336], ["O", "4c", 0.2207, 0.7593, 0.3395], ["O", "4c", 0.2235, 0.2758, 0.3129]], "relaxed_in": "r²SCAN", "starting_structure": "a guess, made by putting other elements into another crystal's structure, and relaxing or resizing it with learned potentials"}, "values": {"electron_mass_mₑ": 0.86, "electron_masses_by_direction_mₑ": {"along b": 0.59, "at 28° from [101]": 0.72, "at 23° from [10−1]": 2.6}, "electron_density_of_states_mass_mₑ": 1.0, "effective_density_of_conduction_states_at_300_K_per_cm3": 2.7e+19, "conduction_bottom_at": "zone-boundary point k = (1, 0, −0.5)", "distance_to_the_next_conduction_band_eV": 0.18, "hole_mass_mₑ": 5.8, "hole_masses_by_direction_mₑ": {"at 7° from the normal to the bc plane": 2.5, "at 7° from c": 14, "along b": 21}, "hole_density_of_states_mass_mₑ": 10, "effective_density_of_valence_states_at_300_K_per_cm3": 8.2e+20, "valence_top_at": "Γ", "distance_to_the_next_valence_band_eV": 0.01}, "ground_state": {"method": "r²SCAN", "program": "dft", "energy_above_hull_meV_per_atom": 0, "magnetic_order": "none"}, "notes_on_the_results": {"notes": ["HSE06 puts the valence top near k = (0.31, 0.3, −0.41), so the holes' masses may differ from these.", "With spin–orbit coupling the valence top is at a point near k = (0.29, 0.29, −0.37), so the holes' masses may differ from these.", "The remaining notes are on the crystal's structure and ground state.", "The ground state's band edges weren't searched for again with spin–orbit coupling, so its gap with that may be too wide.", "Without spin–orbit coupling, a wide gap in r²SCAN of an oxide of Bi is typically within about 10% of the measured edge of absorption."], "on_the_method": {"known_error": "We have no test on bands as narrow as its holes', whose masses depend strongly on the functional, and whose real carriers often hop as small polarons."}}, "run_times": {"this_property": ["r²SCAN single point with band energies, 5 runs (37 atoms, 25 k-points): from 37 s (bands at 40 k-points) to 4.2 min (bands at 320 k-points) on 16 vCPUs (AMD EPYC), summing to 12 min.", "BoltzTraP2, band interpolation and Boltzmann transport (37 atoms, 8 bands, 550 irreducible k-points): 5 s on 4 vCPUs (AMD EPYC).", "Together these used 3.3 vCPU-hours."]}}